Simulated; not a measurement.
{"series": "added HF (3 for each (1×1) cell), on bare (-111) faces of the class: oxide", "what_changes": "the material, and with it the slab's cell and thickness", "about": "These values are gathered from the members' own records, and the series may have further members that aren't given here. A pair of members is compared in the methods that have both. The methods disagree on it if two put it in opposite orders, each by more than any stated margin, and it's otherwise too close to tell if one is within that margin. Signs are counted likewise. A percentage is null where the mean size is within the margin. Agreement between methods doesn't show that they're right.", "quantities": [{"quantity": "the mean energy of HF(g) → HF(surface, split or whole), in eV", "methods_and_checks": ["r²SCAN+rVV10, on the lowest structures that a search on learned potentials and DFT's relaxations found. A mean or a change counts from the starting surface. RPBE, rev-vdW-DF2 and HSE06 are single points on the r²SCAN+rVV10 structures and lattice, and of those only rev-vdW-DF2 has dispersion. The cell keeps the untreated lattice, so a modified layer can be strained. Energies have no zero-point, thermal or spin–orbit terms, and none is a barrier. These values haven't been checked against measurements."], "members": [{"member": "bare monoclinic HfO₂(-111), at 6.9 per nm²", "note": "Back bonds broken in the cell: 6. Added atoms that lie beneath a neighbour, other than H on N, O or a halogen: 0. Still whole: 0 of the 9 HF. New bonds among the surface's own atoms: 3 Hf–O. Formed, and still on the surface: 3 H₂O (3 bonded to an atom of the surface).", "r²SCAN+rVV10": -1.9, "RPBE": -1.22, "rev-vdW-DF2": -1.65, "HSE06": -1.62}, {"member": "bare monoclinic ZrO₂(-111), at 6.8 per nm²", "note": "Back bonds broken in the cell: 6. Added atoms that lie beneath a neighbour, other than H on N, O or a halogen: 0. Still whole: 0 of the 9 HF. New bonds among the surface's own atoms: 3 Zr–O. Formed, and still on the surface: 3 H₂O (3 bonded to an atom of the surface).", "r²SCAN+rVV10": -1.84, "RPBE": -1.2, "rev-vdW-DF2": -1.63, "HSE06": -1.6}], "agreement": {"margin": 0.03, "all methods": {"on_each_member's_sign": {"agree": 2, "disagree": 0}, "on_each_pair's_order": {"agree": 0, "disagree": 0, "too_close_to_tell": 1}}, "RPBE against r²SCAN+rVV10": {"on_each_member's_sign": {"agree": 2, "disagree": 0}, "on_each_pair's_order": {"agree": 0, "disagree": 0, "too_close_to_tell": 1}, "mean_difference": 0.66, "mean_absolute_difference_as_percent_of_the_mean_size": 35.3, "mean_absolute_difference_in_changes_between_members_as_percent_of_their_mean_size": 66.7}, "rev-vdW-DF2 against r²SCAN+rVV10": {"on_each_member's_sign": {"agree": 2, "disagree": 0}, "on_each_pair's_order": {"agree": 0, "disagree": 0, "too_close_to_tell": 1}, "mean_difference": 0.23, "mean_absolute_difference_as_percent_of_the_mean_size": 12.3, "mean_absolute_difference_in_changes_between_members_as_percent_of_their_mean_size": 66.7}, "HSE06 against r²SCAN+rVV10": {"on_each_member's_sign": {"agree": 2, "disagree": 0}, "on_each_pair's_order": {"agree": 0, "disagree": 0, "too_close_to_tell": 1}, "mean_difference": 0.26, "mean_absolute_difference_as_percent_of_the_mean_size": 13.9, "mean_absolute_difference_in_changes_between_members_as_percent_of_their_mean_size": 66.7}}}, {"quantity": "the rise of the vacuum level over the slab's inside, in eV", "methods_and_checks": ["r²SCAN+rVV10, on the lowest structures that a search on learned potentials and DFT's relaxations found. A mean or a change counts from the starting surface. RPBE, rev-vdW-DF2 and HSE06 are single points on the r²SCAN+rVV10 structures and lattice, and of those only rev-vdW-DF2 has dispersion. The cell keeps the untreated lattice, so a modified layer can be strained. Energies have no zero-point, thermal or spin–orbit terms, and none is a barrier. These values haven't been checked against measurements. A rebuilt layer's shift of levels depends on the structure that its search ended in, which all the methods share. In 76 such layers a second search moved it by a mean 22% (0.24 eV) in r²SCAN+rVV10, and by up to 2 eV, with a change of sign. It moved 78 plain overlayers' shifts by a mean 4%, and seven of those by 0.05 to 0.5 eV."], "members": [{"member": "bare monoclinic HfO₂(-111), at 6.9 per nm²", "r²SCAN+rVV10": 0.42, "RPBE": 0.44, "rev-vdW-DF2": 0.35, "HSE06": 0.53}, {"member": "bare monoclinic ZrO₂(-111), at 6.8 per nm²", "r²SCAN+rVV10": 0.57, "RPBE": 0.58, "rev-vdW-DF2": 0.49, "HSE06": 0.67}], "agreement": {"margin": 0.03, "all methods": {"on_each_member's_sign": {"agree": 2, "disagree": 0}, "on_each_pair's_order": {"agree": 1, "disagree": 0}}, "RPBE against r²SCAN+rVV10": {"on_each_member's_sign": {"agree": 2, "disagree": 0}, "on_each_pair's_order": {"agree": 1, "disagree": 0}, "mean_difference": 0.015, "mean_absolute_difference_as_percent_of_the_mean_size": 3.0, "mean_absolute_difference_in_changes_between_members_as_percent_of_their_mean_size": 6.7}, "rev-vdW-DF2 against r²SCAN+rVV10": {"on_each_member's_sign": {"agree": 2, "disagree": 0}, "on_each_pair's_order": {"agree": 1, "disagree": 0}, "mean_difference": -0.075, "mean_absolute_difference_as_percent_of_the_mean_size": 15.2, "mean_absolute_difference_in_changes_between_members_as_percent_of_their_mean_size": 6.7}, "HSE06 against r²SCAN+rVV10": {"on_each_member's_sign": {"agree": 2, "disagree": 0}, "on_each_pair's_order": {"agree": 1, "disagree": 0}, "mean_difference": 0.105, "mean_absolute_difference_as_percent_of_the_mean_size": 21.2, "mean_absolute_difference_in_changes_between_members_as_percent_of_their_mean_size": 6.7}}}]}